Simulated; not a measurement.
{"property": "local vibrational modes of a defect", "host": "zinc-blende ZnSe", "formula": "ZnSe", "defect": "a vacancy of Zn paired with an interstitial H", "symbol": "v_Zn–H_i", "charge": "-1", "space_group_of_the_host": "F-43m", "series": ["Local modes of an interstitial H paired with another defect, in zinc-blende ZnSe", "Local modes of v_Zn–H_i in zinc-blende ZnSe, by charge", "Local modes of v_Zn–H_i(-1) across hosts"], "method": "Every value is calculated by DFT, and not measured, in the plane-wave PAW program VASP 6.6.1, and is in the meta-GGA r²SCAN unless it's under another method's name. The cell has 64 sites, on the lattice of r²SCAN in our DFT code, with a shifted 2×2×2 k-mesh, a cutoff of 500 eV and the PAW files H_GW, Se_GW and Zn_GW. Its charge has a uniform background, and its forces no correction for that. Each run began with a rough one in PBEsol, from neutral atoms, whose mismatch in charge can set off a BRMIX warning there. The form and spin that it starts from were the lowest at this charge in HSE06, in a search of many sites, shapes and spins in our DFT code, on an earlier build, in which this charge is stable for some Fermi levels. That leaves out states whose carrier spreads into the host's bands. Such a search misses a lower form in about 4% of cases. r²SCAN relaxed that start, and moved the light atom (H#1) by ±0.02 Å along three axes. The other force constants began as the perfect supercell's in r²SCAN, with guessed springs for new bonds. Those that a local mode needs were then calculated, by further moves along it, until at least 95% of it lay along calculated moves. That analysis is by our own code. To compare methods, r²SCAN, the screened hybrid HSE06 and the GGAs PBEsol and RPBE were each set to relax the defect in a cell of 64 sites with one k-point, and to move it there along the highest of those modes, up to three (only the highest of a degenerate set), allowing for a small change in their shape. All keep that one lattice. Each method's own would change its values. A stretch's anharmonic levels solve Schrödinger's equation on r²SCAN's curve along that mode alone. That leaves out its coupling to bends, rotation and the neighbours' own motion, which matters most for H between two atoms or in a strong hydrogen bond. There is no dispersion term, spin–orbit coupling, temperature or zero-point expansion of the lattice.", "lab_check": "For modes of H, r²SCAN passed a check against 43 measured lines, mostly stretches, in Si, Ge, III–V and II–VI compounds and oxides. Taking the anharmonic fundamental where one is given, it was 3.3% off on average and 12% at worst, and its changes between defects in one host were 15% off, with the right sign in all 61 that were over 3%. Ten of those stretches have only a harmonic value, which was 5% too high on average. With the same anharmonic shifts, HSE06 was about 4% off (mostly too high), PBEsol 6% (mostly too low) and RPBE 3%. Over both H and heavier atoms, 45 isotope shifts were 4.6% off. Most of the measured lines were read in abstracts, reviews and tables, and no mode in a gap of the host's bands was among them.", "known_error": "No larger cell was tried in this host. In silicon, a cell of this size with this k-mesh mostly gave wavenumbers up to 3% lower than one of 216 sites, and another structure for H beside Pt or Ag. Harder PAW files at 950 eV changed 115 defects' modes by 0.5% on average and 7% at most. Moving every atom changed three defects' by at most 0.2%. A mode near a band's edge can count as local in one cell and not in another, and one can be missed if it's weakly localised, above all in a gap, or if it lies mostly on a displaced neighbour. Under 1,000 cm⁻¹ HSE06's values, which come from its forces, are now and then rough. ", "definitions": "A local mode here lies outside the perfect crystal's phonon bands (over 1% above their top, or in a gap and 2.5% clear of them), and has at least 30% of its kinetic energy on the light atoms and their neighbours. The defect's other atoms may have modes of their own, which are given apart, and only where they were calculated and lie over 2% above the bands. The point group is that of the atoms within about 3 Å of the defect, to 0.05 Å. Modes that it makes degenerate are given as one, at their mean, since the cell's shape and its k-points can split them, and can lower the point group too. Wavenumbers are harmonic unless they're called anharmonic, and are for each element's commonest isotope. Whether a mode shows in infrared absorption or Raman scattering isn't calculated. A light atom's force constants and own wavenumbers are with every other atom held, along its three principal axes, and aren't lines of a spectrum. Its quartiles are those of the wavenumbers among which its kinetic energy along that axis is shared once all atoms move. Inside the host's bands these are rough, since they rest mostly on the perfect crystal's force constants, and are no sharp lines. A small v is a vacancy.", "structure_in_r²SCAN": {"shape": "One H lies between the sites, with 1 Se at 1.48 Å. A 4-fold site of Zn is empty, 1.16 Å from the H.", "point_group": "C3v", "atoms_Å": {"H#1": "0.000 0.000 0.000", "Se#2": "0.855 0.856 0.854"}, "largest_force_left_eV/Å": 0.006}, "electrons_in_r²SCAN": {"net_spin_μB": 0, "least_gap_within_one_spin_at_the_k_point_eV": 2.78, "energies_of_other_net_spins_above_it_unrelaxed_with_64_sites_and_one_k_point_eV": {"2 μB": 2.76}}, "top_of_the_host's_phonon_bands_in_r²SCAN": "248 cm⁻¹, from the force constants of a perfect cell of 216 sites. Those lack the long-range field of the longest longitudinal optical waves, which may lie higher, or in a gap. Without that field a gap among the optical bands can also close, and a mode in it then isn't listed.", "local_modes": [{"r²SCAN_wavenumber_cm⁻¹": 2265, "degeneracy": 1, "lies": "812% above the host's phonon bands", "motion": "It mainly stretches Se#2–H#1.", "shares_of_its_kinetic_energy": {"H#1": 0.99}, "moves_for_a_longest_of_1": {"H#1": "-0.58 -0.58 -0.58"}, "changes_of_bonds_with_those_moves": {"H#1–Se#2": 1.01}, "direction_of_H#1's_move": "0° from a ⟨111⟩ direction", "isotopes_in_r²SCAN": [{"change": "D in place of H at H#1", "wavenumber_cm⁻¹": 1612, "shift_cm⁻¹": -653.0, "ratio_of_H's_to_D's": 1.405}], "anharmonic_in_r²SCAN": {"fundamental_cm⁻¹": 2138, "change_from_the_harmonic_%": -5.6, "first_overtone_cm⁻¹": 4143, "fundamental_with_D_cm⁻¹": 1548, "ratio_of_H's_to_D's": 1.381, "change_in_Se#2–H#1_in_Å_and_energy_in_eV": ["-0.311 1.631", "-0.156 0.303", "0.000 0.000", "0.156 0.171", "0.311 0.518", "0.467 0.882", "0.623 1.186"]}, "by_method_with_64_sites_and_one_k_point_cm⁻¹": {"r²SCAN": 2271, "HSE06": 2293, "PBEsol": 2102, "RPBE": 2180}, "methods'_range_as_%_of_their_mean": 8.7}, {"r²SCAN_wavenumber_cm⁻¹": 488, "degeneracy": 2, "split_in_this_cell_into_cm⁻¹": [488, 487], "lies": "96% above the host's phonon bands", "motion": "H#1 moves across its bond to Se#2: a bend, or wag.", "shares_of_its_kinetic_energy": {"H#1": 0.96, "Se#2": 0.02}, "isotopes_in_r²SCAN": [{"change": "D in place of H at H#1", "wavenumber_cm⁻¹": 352, "shift_cm⁻¹": -135.5, "ratio_of_H's_to_D's": 1.385}], "by_method_with_64_sites_and_one_k_point_cm⁻¹": {"r²SCAN": 505, "HSE06": 511, "PBEsol": 490, "RPBE": 484}, "methods'_range_as_%_of_their_mean": 5.6}], "light_atoms_in_r²SCAN": [{"atom": "H#1", "neighbours_Å": {"Se#2": 1.481}, "principal_axes": [{"axis": "-0.58 -0.58 -0.58", "force_constant_eV/Å²": 18.8, "own_wavenumber_cm⁻¹": 2251, "quartiles_cm⁻¹": [2270, 2270, 2270]}, {"axis": "0.52 -0.80 0.28", "force_constant_eV/Å²": 0.85, "own_wavenumber_cm⁻¹": 480, "quartiles_cm⁻¹": [490, 490, 490]}, {"axis": "-0.63 -0.14 0.77", "force_constant_eV/Å²": 0.85, "own_wavenumber_cm⁻¹": 479, "quartiles_cm⁻¹": [490, 490, 490]}], "harmonic_zero_point_energy_saved_by_D_meV": 58}], "bonds_by_method_with_64_sites_and_one_k_point_Å": {"H#1–Se#2": {"r²SCAN": 1.48, "HSE06": 1.478, "PBEsol": 1.506, "RPBE": 1.494}}, "host_crystal": {"primitive_cell_Å": ["2.8333 -2.8333 0.0000", "-2.8333 0.0000 -2.8333", "2.8333 2.8333 0.0000"], "supercell_matrices": {"64 sites": [[-2, 0, 2], [-2, 0, -2], [-2, -4, -2]]}}, "run_times": ["r²SCAN relaxation, force constants and local modes, in VASP, in the small cell, on a 2×2×2 k-mesh (64 atoms): 3,689 s on 32 vCPUs (Intel Xeon).", "r²SCAN relaxation and displacements, in VASP, in the small cell (64 atoms): 1,078 s on 16 vCPUs (Intel Xeon).", "HSE06 relaxation and displacements, in VASP, in the small cell (64 atoms): 1,429 s on 32 vCPUs (AMD EPYC).", "PBEsol relaxation and displacements, in VASP, in the small cell (64 atoms): 517 s on 16 vCPUs (AMD EPYC).", "RPBE relaxation and displacements, in VASP, in the small cell (64 atoms): 327 s on 16 vCPUs (Intel Xeon).", "r²SCAN single point at another spin, in VASP, in the small cell (64 atoms): 131 s on 32 vCPUs (AMD EPYC)."]}